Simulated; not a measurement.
{"formula": "Zr8Ni3Ag", "space_group": "P4/mmm", "property": "Bader charges", "method": {"name": "r²SCAN, with Bader's analysis of an all-electron density by linearised augmented plane waves (LAPW), on the structure that was relaxed by PAW", "program": "The DFT code, after a first analysis in the DFT code", "known_error": "LAPW is used since a first analysis by PAW showed a very flat density between the atoms. There a small change of the density can create, remove or multiply the electrons outside the atoms, and the DFT code warns that even a small error or strain can change an atom's charge by over 1 e. We give no figure for LAPW's own error, and these values are for one functional, one volume and one k-mesh, and for its default basis. A larger basis can still change or remove a faint maximum."}, "notes": ["Sites are numbered by element in the order of the structure's list, and are given only where an element's atoms differ by 0.05 e or more.", "A Bader charge is not an oxidation state: in a salt it's usually smaller, and in an alloy it also counts how the atoms share the space.", "Our own script averages the atoms' charges, and gives any maximum of the density on a bond between two like atoms of a non-metal or metalloid to those atoms.", "Electrons between the atoms, as in an electride, count as an atom's unless the density has a maximum there."], "caution": "The crystal's structure or ground state is in some doubt; see the notes after the results.", "structure": {"cell": {"a": 3.231, "c": 22.062}, "sites": [["Zr", "2g", 0, 0, 0.1686], ["Zr", "2g", 0, 0, 0.314], ["Zr", "2h", 0.5, 0.5, 0.0727], ["Zr", "2h", 0.5, 0.5, 0.41], ["Ni", "1a", 0, 0, 0], ["Ni", "2h", 0.5, 0.5, 0.2423], ["Ag", "1b", 0, 0, 0.5]], "relaxed_in": "r²SCAN", "starting_structure": "a guess, made by putting other elements into another crystal's structure, and relaxing or resizing it with learned potentials"}, "values": {"mean_charges_e": {"Zr": 0.72, "Ni": -1.43, "Ag": -1.14}, "charges_of_unlike_sites_e": {"Zr1": 0.78, "Zr2": 0.87, "Zr3": 0.8, "Zr4": 0.44}, "mean_basin_volumes_Å3": {"Zr": 18.3, "Ni": 19.4, "Ag": 24.0}, "electrons_outside_the_atoms_per_formula_unit": 0.35}, "ground_state": {"method": "r²SCAN", "program": "dft", "energy_above_hull_meV_per_atom": 47, "magnetic_order": "antiferromagnetic", "kind_of_order_is_decided_in_this_method": false}, "notes_on_the_results": {"notes": ["The density has maxima away from the nuclei, whose 0.35 electrons per formula unit belong to no atom.", "Those maxima are faint: on the way to a nearby nucleus the density falls by at most 0.29%. The charges of a formula unit's atoms add up to the electrons outside the atoms, and so depend on them too.", "No other run in this record confirms LAPW's figures.", "The LAPW run was spin-polarised, and its cell of 24 atoms ended with an absolute magnetisation of 3.09 μB, for the first analysis's 2.73. Its warning lost_moment compares with the moments that it began with.", "The remaining notes are on the crystal's structure and ground state.", "The magnetic order is undecided, since the lowest states are too close to rank with confidence. Only some starts reach its moments, and DFT often gives such a metal moments that the real one lacks, so this one's may not be real."]}, "run_times": {"this_property": ["r²SCAN single point with Bader charges (24 atoms, 256 k-points, spin-polarised): 2.7 min on 16 vCPUs (AMD EPYC).", "r²SCAN all-electron LAPW single point with Bader charges (24 atoms, 256 k-points, spin-polarised): 26 min on 16 vCPUs (Intel Xeon).", "Together these used 7.5 vCPU-hours."]}}